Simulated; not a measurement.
{"material": "F-43m BeTe(100) on I4mm Pb₂ZrTiO₆(110) [perovskite (100)]", "family": "junctions of semiconductors and insulators", "design": {"substrate": "Pb2ZrTiO6", "film": "BeTe", "fit": 1}, "method": "One abrupt interface between two stoichiometric slabs in vacuum, at 0 K, with the film strained to the substrate. Indices are on the axes of each space group's standard setting. Each crystal was relaxed beforehand in r²SCAN+rVV10 in VASP. The learned potential PET-MAD ranked its faces and endings, and with D3 chose the arrangement, and but for magnetic metals and some other magnets set the film's thinning and inner displacements and each slab's far face, which DFT holds as they are. r²SCAN+rVV10 in our DFT code (PAW, 480 eV, dipole correction) relaxed up to 6 Å on each side of the interface, and the same atoms of each slab alone, for up to three pairs of endings. The values are those of the pair with the highest work of separation less the cost of its two cuts, which is the potential's less what the bare slabs gain in DFT. Band edges are those of the unstrained bulk crystals in HSE06, plus any spin–orbit shift, lined up by the atoms' potentials in each slab's middle, and followed to the interface along any field there. The spin–orbit shifts of Pb₂ZrTiO₆ are HSE06's own, on that build. They're how far the whole zone's edges move, against the mean potential, when the coupling is turned on. The spin–orbit shifts of BeTe are from r²SCAN in VASP.", "check_against_measurements": {"summary": "The valence offsets were compared with published measurements on 103 pairs, whatever face was measured, and the conduction offsets on 40, many of them derived from measured gaps. They were 0.91 and 0.93 eV off (root mean square). Half of the valence offsets were within 0.38 eV, but 19 missed by over 1 eV, and the worst by 3.9 eV. Sorted afterwards, those with a face that is said to be made neutral by a partly filled plane, or with a warning of a field, did no better than predicting no change, and those with a gap of over 6 eV were about 1.2 eV off. The work and the dipole are unchecked. About a fifth of the library was added after this comparison: most of its magnets, ordered alloys and semimetals, every crystal of over 24 atoms, and those with Pr, Nd or a noble gas.", "properties": {"valence offset": {"bar": "missed, with a mean error in a change of 0.92 eV, against a bar of 0.35 and 1.76 for predicting no change", "least_change_taken_as_resolved": "0.95 eV"}, "conduction offset": {"bar": "missed, with a mean error in a change of 0.70 eV, against a bar of 0.35 and 1.42 for predicting no change", "least_change_taken_as_resolved": "0.95 eV"}}}, "known_limit": "Our DFT code often warns that a k-mesh, which is shifted off Γ, lacks the crystal's symmetry. For 107 bulk crystals with that warning, the HSE06 gaps were within 0.1 eV of VASP's. Its effect on the slabs is untested.", "warnings": ["Pb₂ZrTiO₆ is a small ordered cell, which stands for a crystal whose mixed atoms are usually disordered. Its gap and band edges may differ from a random one's by a few tenths of an eV.", "Nothing tests how far the two crystals would react in time, or whether this interface could be grown. Other faces, endings or oxygen contents can give very different values."], "caution": "Some of these results are doubtful; see the notes after them.", "substrate": {"formula": "Pb2ZrTiO6", "space_group": "I4mm", "lattice_lengths_A": [5.683, 5.683, 8.287], "face": "(110)", "cells_in_the_ending": 1, "outer_planes_before_relaxing": "ZrTiO₄, Pb₂O₂ at 2.0 Å", "on_the_relaxed_bare_face": "each element's outermost atom lies at a depth of 0.0 Å for O, 0.1 Å for Zr, 0.2 Å for Ti and 1.7 Å for Pb", "hse06_gap_eV": 3.11, "r2scan_rvv10_gap_without_spin_orbit_coupling_eV": 2.58, "spin_orbit_coupling_included": true, "bare_ionisation_energy_eV": 5.82, "bare_electron_affinity_eV": 2.71}, "film": {"formula": "BeTe", "space_group": "F-43m", "lattice_lengths_A": [5.645, 5.645, 5.645], "face": "(100)", "cells_in_the_ending": 2, "outer_planes_before_relaxing": "Be, Te₂ at 1.4 Å, Be₂ at 2.8 Å", "on_the_relaxed_bare_face": "each element's outermost atom lies at a depth of 0.0 Å for Be and 0.0 Å for Te", "note": "The lattice lengths are the unstrained crystal's, and the bare levels the strained film's.", "hse06_gap_eV": 2.38, "r2scan_rvv10_gap_without_spin_orbit_coupling_eV": 2.3, "spin_orbit_coupling_included": true, "bare_ionisation_energy_eV": 5.35, "bare_electron_affinity_eV": 2.97}, "fit": "2 cells of BeTe(100) on 1 of Pb₂ZrTiO₆(110), with [001] along [1-11], in 33.3 Å² and 78 atoms; the film is strained by +3.8% and +0.7% in the plane and −1.9% along its normal", "values": {"valence_offset_eV": 1.98, "conduction_offset_eV": 1.25, "work_of_separation_J_per_m2": 1.63, "shortest_distance_across_A": 1.5, "interface_dipole_eV": 1.51, "alignment": "staggered (type II), with the lower conduction edge in Pb₂ZrTiO₆ and the higher valence edge in BeTe"}, "standard_errors": {}, "definitions": {"valence_offset_eV": "The film's valence edge less the substrate's.", "conduction_offset_eV": "The film's conduction edge less the substrate's.", "work_of_separation_J_per_m2": "The energy to part the interface into two relaxed slabs, with the film still strained.", "shortest_distance_across_A": "The shortest distance between an atom of the substrate and one of the film.", "interface_dipole_eV": "How far joining raises the film's levels against the substrate's, from where a common vacuum level puts them."}, "search": ["the learned potential PET-MAD, with D3's dispersion, relaxed 32 placings of 4 pairs of endings, and has a work of separation of 1.64 J/m² for this one", "Pb₂ZrTiO₆ ends, before relaxing and in one cell of its face, in ZrTiO₄, Pb₂O₂ at 2.0 Å", "BeTe(100) is made neutral by a partly filled outer plane, and ends, before relaxing and in 2 cells of its face, in Be, Te₂ at 1.4 Å, Be₂ at 2.8 Å", "Pb₂ZrTiO₆'s indices are on its ordered cell's axes, and its (110) is the (100) face of its parent perovskite"], "other_endings": null, "bonding": "shortest distance across 1.50 Å (Be–O, the film's atom first); contacts within 1.17 times their covalent radii and 0.7 Å of both atoms' shortest: Be–O 3.0 per nm² at 1.50 Å, Te–Zr 3.0 per nm² at 3.01 Å, Te–Ti 3.0 per nm² at 3.03 Å", "structure": {"cell_A": [[5.772, 0.0, 0.0], [-0.177, 5.769, 0.0], [0.0, 0.0, 51.2]], "symbols": "O Pb Pb O Zr Ti O O O O O Pb Pb O Zr Ti O O O O O Pb Pb O Zr Ti O O O O O Pb Pb O Zr Ti O O O O O Pb Pb O Zr Ti O O O O Be Te Te Be Be Te Te Be Be Te Te Be Be Te Te Be Be Te Te Be Be Te Te Be Be Te Te Be", "substrate_atoms": 50, "positions_from_the_learned_potential_A": [[4.8, 1.56, 6.77], [4.1, 3.86, 6.87], [1.29, 1.42, 6.8], [1.71, 3.7, 6.9], [4.5, 1.13, 8.76], [1.47, 4.09, 8.72], [3.43, 2.86, 8.82], [-0.03, 5.16, 8.66], [2.82, 5.53, 8.69], [0.63, 2.26, 8.86], [1.75, 3.92, 10.73], [1.43, 1.33, 10.88], [4.19, 4.09, 10.82], [4.72, 1.11, 10.85], [1.51, 4.14, 12.81], [4.49, 1.24, 12.81], [0.11, 5.5, 12.81], [3.18, 2.52, 12.81], [0.28, 2.45, 12.81], [3.16, 5.42, 12.81], [4.69, 1.05, 14.76], [4.25, 4.28, 14.82], [1.45, 1.39, 14.82], [1.72, 3.93, 14.88], [4.48, 1.25, 16.83], [1.52, 4.12, 16.83], [3.08, 2.61, 16.83], [0.2, 5.4, 16.83], [3.07, 5.33, 16.83], [0.36, 2.53, 16.83], [1.72, 3.93, 18.78], [1.45, 1.39, 18.84], [4.25, 4.28, 18.84], [4.69, 1.05, 18.9], [1.52, 4.12, 20.83], [4.48, 1.23, 20.84], [0.1, 5.48, 20.88], [3.15, 2.49, 20.86], [0.23, 2.47, 20.94], [3.17, 5.39, 20.73], [4.45, 0.92, 22.82], [4.35, 4.27, 22.77], [1.6, 1.31, 22.98], [1.86, 4.18, 22.9], [4.51, 1.32, 24.82], [1.45, 4.11, 24.71], [3.02, 2.56, 24.7], [0.24, 5.46, 24.69], [3.03, 5.37, 25.2], [0.26, 2.65, 24.57], [0.11, 5.37, 44.32], [4.45, 1.16, 44.43], [1.71, 3.82, 44.43], [0.2, 2.49, 42.97], [2.99, 5.37, 42.98], [4.49, 3.93, 41.57], [1.68, 1.04, 41.57], [0.11, 5.37, 40.18], [3.08, 2.49, 40.18], [4.57, 1.04, 38.81], [1.6, 3.93, 38.81], [0.2, 2.49, 37.41], [2.99, 5.37, 37.41], [4.48, 3.93, 36.04], [1.69, 1.04, 36.04], [0.11, 5.37, 34.64], [3.08, 2.49, 34.64], [4.57, 1.04, 33.27], [1.6, 3.93, 33.27], [0.19, 2.49, 31.87], [3.0, 5.37, 31.88], [4.48, 3.93, 30.52], [1.69, 1.04, 30.53], [0.15, 5.35, 29.11], [3.06, 2.5, 29.11], [4.64, 1.1, 27.81], [1.52, 3.85, 27.73], [3.03, 5.32, 26.7]], "relaxed_positions_A": [[4.8, 1.56, 6.77], [4.1, 3.86, 6.87], [1.29, 1.42, 6.8], [1.71, 3.7, 6.9], [4.5, 1.13, 8.76], [1.47, 4.09, 8.72], [3.43, 2.86, 8.82], [-0.03, 5.16, 8.66], [2.82, 5.53, 8.69], [0.63, 2.26, 8.86], [1.75, 3.92, 10.73], [1.43, 1.33, 10.88], [4.19, 4.09, 10.82], [4.72, 1.11, 10.85], [1.51, 4.14, 12.81], [4.49, 1.24, 12.81], [0.11, 5.5, 12.81], [3.18, 2.52, 12.81], [0.28, 2.45, 12.81], [3.16, 5.42, 12.81], [4.69, 1.05, 14.76], [4.25, 4.28, 14.82], [1.45, 1.39, 14.82], [1.72, 3.93, 14.88], [4.48, 1.25, 16.83], [1.52, 4.12, 16.83], [3.08, 2.61, 16.83], [0.2, 5.4, 16.83], [3.07, 5.33, 16.83], [0.36, 2.53, 16.83], [1.72, 3.93, 18.78], [1.45, 1.39, 18.84], [4.25, 4.28, 18.84], [4.69, 1.05, 18.9], [1.51, 4.12, 20.83], [4.48, 1.23, 20.84], [0.1, 5.48, 20.88], [3.16, 2.5, 20.85], [0.23, 2.46, 20.93], [3.16, 5.4, 20.72], [4.45, 0.92, 22.82], [4.34, 4.25, 22.8], [1.6, 1.29, 22.97], [1.86, 4.2, 22.9], [4.51, 1.32, 24.81], [1.45, 4.11, 24.71], [3.02, 2.57, 24.71], [0.24, 5.46, 24.69], [3.04, 5.37, 25.18], [0.26, 2.66, 24.55], [0.11, 5.37, 44.34], [4.46, 1.15, 44.45], [1.71, 3.81, 44.45], [0.2, 2.48, 42.99], [3.0, 5.36, 42.99], [4.49, 3.93, 41.59], [1.69, 1.03, 41.59], [0.11, 5.36, 40.2], [3.09, 2.48, 40.2], [4.58, 1.04, 38.83], [1.6, 3.92, 38.83], [0.2, 2.48, 37.43], [3.0, 5.36, 37.43], [4.49, 3.92, 36.06], [1.69, 1.04, 36.06], [0.11, 5.36, 34.66], [3.09, 2.48, 34.66], [4.58, 1.04, 33.29], [1.6, 3.92, 33.29], [0.2, 2.48, 31.89], [3.0, 5.36, 31.89], [4.48, 3.92, 30.52], [1.69, 1.04, 30.54], [0.15, 5.34, 29.13], [3.07, 2.49, 29.12], [4.64, 1.09, 27.81], [1.52, 3.84, 27.73], [3.04, 5.31, 26.67]], "largest_force_eV_per_A": 0.058}, "notes_on_the_results": {"warnings": ["The slab of BeTe carries a field, by which its levels are put 0.13 eV higher at the interface than in its middle. The values are less sure for that.", "BeTe's bare levels, and so the dipole, are those of its partly filled plane, and may be far from a real surface's. So may the line-up, where the crystals hardly bond.", "Alone, the slab of BeTe has rearranged, moving an atom of Be by 1.3 Å. Its bare levels are that slab's, and the work is measured against it.", "The comparison with measurements had no search of the whole zone, and took every spin–orbit shift from r²SCAN, so it doesn't test how the edges of Pb₂ZrTiO₆ are found here."], "why_null": "Values of other_endings that aren't known to be sound are left out."}, "run_times": ["structure search with the learned potential PET-MAD and D3 (78 atoms): 207 s on 16 vCPUs (AMD EPYC).", "r²SCAN+rVV10 potentials and edges of a bulk crystal in our DFT code, 2 runs (2 to 10 atoms): 4 to 7 s each on 16 vCPUs (AMD EPYC).", "HSE06 band edges of a bulk crystal in our DFT code, 2 runs (2 to 10 atoms): 6 to 39 s each on 16 vCPUs (Intel Xeon).", "r²SCAN+rVV10 relaxation of a slab in our DFT code, 7 runs (28 to 78 atoms): 50 to 638 s each on 16 vCPUs (Intel Xeon).", "r²SCAN+rVV10 single point of a slab in our DFT code, 7 runs (28 to 78 atoms): 13 to 108 s each on 16 vCPUs (AMD EPYC, Intel Xeon).", "HSE06 band edges of Pb₂ZrTiO₆, at listed points and over the zone, in our DFT code (10 atoms): 21 s on 16 vCPUs (AMD EPYC).", "HSE06 band edges of Pb₂ZrTiO₆ over the zone, without and with spin–orbit coupling, each started from r²SCAN, in our DFT code (10 atoms): 351 s on 16 vCPUs (Intel Xeon).", "HSE06 band edges of BeTe, at listed points and over the zone, in our DFT code (2 atoms): 6 s on 16 vCPUs (Intel Xeon)."]}